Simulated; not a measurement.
{"material": "amorphous Si₇₉Y₁₅Al₆ oxynitride with 30% N", "family": "silicate, aluminate and oxynitride glasses", "design": {"Al": 6, "Mg": 0, "Sr": 0, "La": 0, "Y": 15, "Sc": 0, "Ta": 0, "Ti": 0, "nitrogen": 30}, "nominal_atomic_percent": {"Si": 29.84, "Y": 5.67, "Al": 2.27, "O": 43.56, "N": 18.67}, "method": "One small cell of this glass, which a learned potential quenched from the melt. r²SCAN in the DFT code relaxed the atoms without spin, in a cell whose volume the potential had set, and HSE06 was run on the result. A gap lies between a cell's highest filled and lowest empty levels at Γ, so tail and defect states count. The formation energy is from the elements' crystals and O₂ and N₂ molecules, with no correction. The quench is many orders of magnitude faster than any real melt's, and the glass has no hydrogen or pores, so a deposited film may be denser or lighter. This composition may crystallise, unmix or lose nitrogen when it is really melted.", "check_against_measurements": "None of these values has been checked against measurements.", "atoms_in_the_cell": {"Al": 1, "N": 15, "O": 35, "Si": 25, "Y": 4}, "shows_crystalline_order": false, "formation_energy_ev_per_atom": -2.409, "r2scan_gap_ev": 3.514, "hse06_gap_ev": 4.436, "relaxation": {"converged": true, "steps": 6, "energy_change_ev": -0.11, "largest_force_left_ev_per_angstrom": 0.033}, "structure_from_the_learned_potential": {"cubic_cell_side_angstrom": 10.148, "positions_angstrom": {"Al": [[5.073, 4.352, 3.583]], "N": [[4.816, 7.792, 4.92], [4.192, 8.017, 7.796], [0.532, 4.864, 4.663], [1.111, 0.298, 3.718], [8.619, 1.102, 3.127], [8.829, 7.699, 10.079], [2.739, 8.971, 5.46], [0.509, 9.812, 8.928], [1.982, 0.693, 1.056], [6.127, 2.894, 3.161], [5.204, 2.838, 6.113], [6.375, 2.155, 0.38], [3.462, 4.21, 4.616], [0.196, 8.857, 2.09], [8.812, 9.29, 7.396]], "O": [[1.341, 3.289, 2.115], [6.687, 1.462, 7.872], [5.367, 10.024, 9.489], [9.414, 1.941, 7.556], [1.329, 6.941, 0.392], [2.56, 6.598, 3.776], [2.011, 3.003, 9.819], [7.654, 3.855, 6.601], [2.866, 0.965, 8.582], [9.775, 6.976, 6.439], [4.98, 0.072, 6.461], [4.387, 3.237, 8.877], [4.885, 5.504, 2.3], [6.966, 1.071, 5.176], [2.589, 3.119, 7.052], [6.955, 7.148, 3.267], [3.039, 8.736, 2.657], [9.991, 4.546, 7.416], [9.155, 8.962, 4.698], [5.212, 7.606, 0.296], [9.484, 6.191, 2.017], [8.015, 0.142, 9.722], [5.428, 5.197, 7.452], [8.272, 3.574, 9.156], [3.882, 2.433, 1.603], [7.846, 4.314, 1.455], [6.112, 4.865, 9.909], [3.543, 5.703, 9.366], [0.94, 0.575, 6.351], [7.286, 7.475, 5.91], [6.085, 5.266, 4.945], [2.992, 8.829, 9.84], [1.961, 5.895, 6.365], [5.856, 0.554, 2.577], [3.062, 1.508, 5.071]], "Si": [[3.53, 2.915, 5.7], [4.291, 8.767, 6.313], [6.309, 6.987, 4.697], [2.28, 2.394, 1.2], [8.828, 3.43, 7.665], [1.963, 0.323, 5.154], [6.616, 0.886, 9.399], [2.023, 0.04, 9.633], [5.972, 1.324, 6.415], [9.598, 9.917, 3.412], [9.0, 9.091, 9.182], [1.668, 9.714, 2.304], [8.734, 8.214, 6.075], [4.806, 4.805, 8.909], [4.616, 8.614, 9.31], [0.292, 5.511, 6.187], [5.442, 2.002, 1.855], [7.012, 1.389, 3.555], [10.056, 7.419, 1.124], [3.292, 8.024, 4.161], [7.18, 3.639, 0.176], [6.114, 4.274, 6.315], [2.189, 5.287, 4.734], [9.987, 0.427, 7.478], [2.937, 2.596, 8.548]], "Y": [[9.661, 4.109, 2.753], [2.135, 7.091, 8.354], [7.116, 6.525, 1.27], [3.429, 6.669, 1.324]]}}, "structure_relaxed_by_dft": {"cubic_cell_side_angstrom": 10.148, "positions_angstrom": {"Al": [[5.077, 4.33, 3.578]], "N": [[4.806, 7.772, 4.922], [4.174, 8.024, 7.795], [0.52, 4.841, 4.65], [1.118, 0.319, 3.718], [8.638, 1.145, 3.102], [8.842, 7.694, 10.078], [2.752, 8.987, 5.456], [0.477, 9.862, 8.954], [2.002, 0.701, 1.073], [6.137, 2.878, 3.18], [5.203, 2.824, 6.109], [6.383, 2.158, 0.385], [3.462, 4.209, 4.626], [0.193, 8.859, 2.085], [8.814, 9.292, 7.39]], "O": [[1.397, 3.303, 2.151], [6.699, 1.448, 7.859], [5.348, 10.046, 9.463], [9.412, 1.954, 7.535], [1.343, 6.944, 0.394], [2.547, 6.586, 3.792], [2.044, 3.017, 9.845], [7.649, 3.842, 6.581], [2.85, 0.976, 8.586], [9.747, 6.986, 6.388], [4.995, 0.052, 6.472], [4.409, 3.215, 8.869], [4.877, 5.499, 2.313], [6.973, 1.028, 5.166], [2.591, 3.131, 7.072], [6.963, 7.134, 3.278], [3.027, 8.719, 2.663], [9.961, 4.569, 7.394], [9.134, 8.979, 4.673], [5.185, 7.622, 0.288], [9.492, 6.191, 2.015], [7.989, 0.116, 9.733], [5.424, 5.187, 7.454], [8.266, 3.588, 9.151], [3.912, 2.444, 1.624], [7.843, 4.33, 1.451], [6.097, 4.866, 9.921], [3.544, 5.666, 9.369], [0.939, 0.561, 6.357], [7.265, 7.504, 5.907], [6.09, 5.256, 4.953], [2.962, 8.837, 9.825], [1.927, 5.901, 6.377], [5.912, 0.544, 2.553], [3.071, 1.507, 5.092]], "Si": [[3.526, 2.917, 5.715], [4.289, 8.762, 6.302], [6.307, 6.985, 4.699], [2.313, 2.399, 1.224], [8.817, 3.438, 7.658], [1.96, 0.333, 5.156], [6.62, 0.893, 9.395], [2.0, 0.058, 9.647], [5.988, 1.307, 6.402], [9.601, 9.95, 3.404], [8.988, 9.088, 9.179], [1.664, 9.707, 2.314], [8.72, 8.24, 6.048], [4.818, 4.782, 8.908], [4.594, 8.639, 9.312], [0.263, 5.526, 6.16], [5.464, 1.984, 1.872], [7.04, 1.375, 3.556], [10.064, 7.415, 1.115], [3.282, 8.016, 4.166], [7.17, 3.643, 0.185], [6.107, 4.263, 6.316], [2.176, 5.275, 4.75], [9.98, 0.431, 7.476], [2.943, 2.6, 8.564]], "Y": [[9.671, 4.079, 2.724], [2.158, 7.064, 8.36], [7.139, 6.528, 1.268], [3.438, 6.665, 1.329]]}}, "run_times": ["a learned potential's quench at 7 K/ps in LAMMPS, 4 melts to a run, 4 runs (397 to 400 atoms): 3,218 to 3,415 s each on 4 vCPUs (Intel Xeon).", "a learned potential's quench of 6 small cells in LAMMPS (82 atoms): 282 s on 4 vCPUs (AMD EPYC).", "r²SCAN relaxation, 6 runs (79 to 82 atoms): 24 to 65 s each on 16 vCPUs (Intel Xeon).", "r²SCAN single point, 6 runs (79 to 82 atoms): 9 to 14 s each on 16 vCPUs (Intel Xeon).", "HSE06 single point, 6 runs (79 to 82 atoms): 27 to 31 s each on 16 vCPUs (Intel Xeon)."]}